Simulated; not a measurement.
{"formula": "CaLaSn", "space_group": "I4/mmm", "property": "Bader charges", "method": {"name": "r²SCAN, with Bader's analysis of the density", "program": "our DFT code", "known_error": "In our tests on over 100 crystals, our DFT code's and VASP's mean charges of an element differed by 0.01 e in the median, and by about 0.3 e at most, in perchlorates, where our DFT code's match a calculation with all the electrons."}, "notes": ["A Bader charge is not an oxidation state: in a salt it's usually smaller, and in an alloy it also counts how the atoms share the space.", "Our own script averages the atoms' charges, and gives any maximum of the density on a bond between two like atoms of a non-metal or metalloid to those atoms.", "Electrons between the atoms, as in an electride, count as an atom's unless the density has a maximum there.", "The values leave out spin–orbit coupling."], "structure": {"cell": {"a": 4.79, "c": 17.477}, "sites": [["Ca", "4c", 0, 0.5, 0], ["La", "4e", 0, 0, 0.1743], ["Sn", "4e", 0, 0, 0.3637]], "relaxed_in": "r²SCAN", "starting_structure": "a guess, made by putting other elements into another crystal's structure, and relaxing or resizing it with learned potentials"}, "values": {"mean_charges_e": {"Ca": 1.16, "La": 1.34, "Sn": -2.21}, "mean_basin_volumes_Å3": {"Ca": 17.2, "La": 28.7, "Sn": 50.5}, "electrons_outside_the_atoms_per_formula_unit": 0.3}, "ground_state": {"method": "r²SCAN", "program": "our DFT code", "energy_above_hull_meV_per_atom": 0, "magnetic_order": "none"}, "notes_on_the_results": {"notes": ["The density has maxima away from the nuclei, whose 0.30 electrons per formula unit belong to no atom.", "The basins leave out 4% of the cell, where the density is under 0.001 electrons per bohr³ or belongs to no atom."]}, "run_times": {"this_property": ["Our DFT code, r²SCAN single point with Bader charges (6 atoms, 512 k-points): 24 s on 4 vCPUs (AMD EPYC)."]}}